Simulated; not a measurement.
{"formula": "SrCaBiCmO6", "space_group": "P-1", "property": "Bader charges", "method": {"name": "r²SCAN, with Bader's analysis of the density", "program": "our DFT code", "known_error": "In our tests on over 100 crystals, our DFT code's and VASP's mean charges of an element differed by 0.01 e in the median, and by about 0.3 e at most, in perchlorates, where our DFT code's match a calculation with all the electrons."}, "notes": ["A Bader charge is not an oxidation state: in a salt it's usually smaller, and in an alloy it also counts how the atoms share the space.", "Our own script averages the atoms' charges, and gives any maximum of the density on a bond between two like atoms of a non-metal or metalloid to those atoms.", "The values leave out spin–orbit coupling.", "The remaining notes are on the crystal's structure and ground state.", "Nearly all the compounds of Cm from which the hull is built are copies of like elements' compounds, so a missing competing phase is likelier than usual.", "The ground state's band edges weren't searched for again with spin–orbit coupling, so its gap with that may be too wide. The ground state's two gaps alone don't show whether spin–orbit coupling has inverted the bands.", "The gap in r²SCAN is typically 20 to 30% too narrow, by our tests.", "With spin–orbit coupling a gap in r²SCAN is usually too narrow, unless the bands are inverted, so it needn't be nearer the real one than the gap without.", "r²SCAN can choose the wrong magnetic order, or give one to a crystal that really has none."], "values": {"mean_charges_e": {"Sr": 1.61, "Ca": 1.61, "Bi": 2.55, "Cm": 2.1, "O": -1.31}, "mean_basin_volumes_Å3": {"Sr": 16.5, "Ca": 12.7, "Bi": 12.7, "Cm": 16.9, "O": 15.0}}, "structure": {"cell": {"a": 5.844, "b": 6.054, "c": 8.418, "alpha": 90.05, "beta": 89.82, "gamma": 89.89}, "sites": [["Sr", "2i", 0.0112, 0.5529, 0.7482], ["Ca", "2i", 0.4855, 0.0489, 0.7512], ["Bi", "1a", 0, 0, 0], ["Bi", "1h", 0.5, 0.5, 0.5], ["Cm", "1b", 0, 0, 0.5], ["Cm", "1e", 0.5, 0.5, 0], ["O", "2i", 0.125, 0.0382, 0.2365], ["O", "2i", 0.1839, 0.2878, 0.9406], ["O", "2i", 0.2038, 0.3143, 0.5464], ["O", "2i", 0.2927, 0.814, 0.9354], ["O", "2i", 0.3224, 0.7942, 0.5684], ["O", "2i", 0.3992, 0.566, 0.2627]], "relaxed_in": "r²SCAN", "starting_structure": "a guess, made by putting other elements into another crystal's structure, with its cell estimated from like compounds, by learned potentials and a fit to DFT's volumes"}, "ground_state": {"method": "r²SCAN", "program": "our DFT code", "energy_above_hull_meV_per_atom": 17, "magnetic_order": "antiferromagnetic"}, "run_times": {"this_property": ["Our DFT code, r²SCAN single point with Bader charges (40 atoms, 84 k-points, spin-polarised): 5.1 min on 16 vCPUs (Intel Xeon)."]}}